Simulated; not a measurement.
{"formula": "RaAc2PtO5", "space_group": "P4/mbm", "property": "lattice thermal conductivity", "of": {"temperature_K": 300}, "method": {"name": "the phonons' Boltzmann equation with three-phonon, four-phonon and isotope scattering, and wave-like tunnelling between branches, on forces from r²SCAN", "program": "The DFT code, phono3py 4.13 and FourPhonon 1.3, with our own scripts for the force constants", "known_error": "In our test of r²SCAN near 300 K on 44 crystals that are bonded in three dimensions, it lay typically 13% above single crystals' measured values and 50% above polycrystals', and one in ten was off by a factor of 2."}, "notes": ["The crystal is taken as perfectly ordered, and any mixing of its elements on one kind of site, as in a solid solution, would usually lower the conductivity, and greatly if their masses differ widely.", "The conductivity is a mean over directions, for the perfect lattice as it is at 0 K, whether or not that survives to this temperature.", "The force constants were fitted to the forces in 66 randomly displaced supercells, with Born charges found by perturbation theory with r²SCAN.", "The strongest bonds set the cubic forces' share, which says little of a loosely held atom.", "The carriers' medians are weighted by the heat that each mode carries, and that of the free path needn't be the product of the other two. These medians follow whichever modes still carry the heat, so more scattering can raise them.", "Branches are counted from the lowest at each wavevector.", "The phonons' mesh has 441 wavevectors, and a listed mode's share of the heat is that of all its equivalent wavevectors together. The modes nearest Γ also stand for the longer waves that the mesh misses, so their shares, and those of the lowest frequencies, depend on the mesh.", "Tunnelling between branches is in the conductivity, and is left out of the shares of the heat and of the medians.", "Ra and Ac are each taken as one isotope, and the defects that radioactive decay leaves in a real crystal, which lower its conductivity, are left out.", "Wavevectors q are in the reciprocal axes of the conventional cell.", "The vibrations are calculated without spin–orbit coupling, which can shift them with such heavy atoms.", "The remaining notes are on the crystal's structure and ground state.", "Nearly all the compounds of Ra from which the hull is built are copies of like elements' compounds, so a missing competing phase is likelier than usual.", "In our tests on compounds of Rh, Ir, Pd, Pt or Au with oxygen or a halogen, the gap in r²SCAN was typically 30 to 50% narrower than HSE06's, which may itself be too wide.", "With spin–orbit coupling a gap in r²SCAN is usually too narrow, so it needn't be nearer the real one than the gap without."], "values": {"conductivity_W_per_m_K": 2.6, "conductivity_by_axis_W_per_m_K": {"a": 2.6, "b": 2.6, "c": 2.7}, "isotopically_pure_conductivity_W_per_m_K": 2.7, "conductivity_in_100_nm_grains_W_per_m_K": 2.1, "conductivity_by_axis_within_one_100_nm_grain_W_per_m_K": {"a": 2.2, "b": 2.2, "c": 2.1}, "frequency_below_which_heat_is_carried_in_100_nm_grains_cm-1": {"50%": 83, "90%": 284}, "percent_of_heat_by_the_lowest_three_branches_in_100_nm_grains": 34, "lattice_thermal_diffusivity_mm2_per_s": 1.3, "isochoric_heat_capacity_MJ_per_m3_K": 2.09, "heat_carriers": {"median_free_path_nm": 6.4, "median_speed_km_per_s": 2.0, "median_lifetime_ps": 5.2, "percent_of_heat_capacity_that_carries_half_the_heat": 3.2}, "frequency_below_which_heat_is_carried_cm-1": {"50%": 61, "90%": 252}, "percent_of_heat_by_frequency_cm-1": {"0 to 50": 46, "50 to 100": 18, "100 to 150": 12, "150 to 200": 9, "200 to 250": 5, "250 to 300": 3, "300 to 350": 2, "over 350": 5}, "percent_of_heat_by_branch": {"1": 12, "2": 18, "3": 17, "4": 2, "5": 2, "6": 1, "7 to 54": 49}, "modes_that_carry_the_most_heat": [{"branch": 3, "at": "q = (0, 0, 1/9)", "equivalent_wavevectors": 2, "frequency_cm-1": 27, "speed_km_per_s": 4.3, "lifetime_ps": 56, "percent_of_heat": 4.6}, {"branch": 3, "at": "q = (1/7, 0, 0)", "equivalent_wavevectors": 4, "frequency_cm-1": 27, "speed_km_per_s": 3.9, "lifetime_ps": 29, "percent_of_heat": 4.3}, {"branch": 3, "at": "q = (1/7, 0, 1/9)", "equivalent_wavevectors": 8, "frequency_cm-1": 36, "speed_km_per_s": 3.8, "lifetime_ps": 17, "percent_of_heat": 4.0}, {"branch": 2, "at": "q = (1/7, 0, 1/9)", "equivalent_wavevectors": 8, "frequency_cm-1": 21, "speed_km_per_s": 2.2, "lifetime_ps": 45, "percent_of_heat": 3.5}, {"branch": 2, "at": "q = (1/7, 0, 0)", "equivalent_wavevectors": 4, "frequency_cm-1": 16, "speed_km_per_s": 2.3, "lifetime_ps": 63, "percent_of_heat": 3.4}, {"branch": 2, "at": "q = (1/7, 1/7, 1/9)", "equivalent_wavevectors": 8, "frequency_cm-1": 25, "speed_km_per_s": 2.1, "lifetime_ps": 31, "percent_of_heat": 2.0}, {"branch": 1, "at": "q = (1/7, 0, 1/9)", "equivalent_wavevectors": 8, "frequency_cm-1": 20, "speed_km_per_s": 2.1, "lifetime_ps": 26, "percent_of_heat": 2.0}, {"branch": 3, "at": "q = (1/7, 1/7, 1/9)", "equivalent_wavevectors": 8, "frequency_cm-1": 44, "speed_km_per_s": 3.2, "lifetime_ps": 10, "percent_of_heat": 1.6}], "heat_capacity_weighted_anharmonic_linewidth_percent_of_frequency": 2.6, "cubic_forces_at_classical_thermal_displacements_percent_of_harmonic": 15, "four_phonon_percent_of_heat_carrying_phonons_scattering": 11, "tunnelling_percent_of_conductivity": 13}, "structure": {"cell": {"a": 7.162, "c": 6.03}, "sites": [["Ra", "2a", 0, 0, 0], ["Pt", "2d", 0, 0.5, 0], ["Ac", "4h", 0.1752, 0.6752, 0.5], ["O", "2b", 0, 0, 0.5], ["O", "8k", 0.3617, 0.8617, 0.2434]], "relaxed_in": "r²SCAN", "starting_structure": "a guess, made by putting other elements into another crystal's structure, with its cell estimated from like compounds, by learned potentials and a fit to DFT's volumes"}, "ground_state": {"method": "r²SCAN", "program": "dft", "energy_above_hull_meV_per_atom": 0, "magnetic_order": "none"}, "notes_on_the_results": {"notes": ["The conductivity would be 13% higher without four-phonon scattering, and unchanged in the relaxation-time approximation.", "Our own correction for the longest sound waves, which phono3py's mesh samples poorly, gives 10% of the conductivity.", "The grains' walls are taken to scatter every phonon. The conductivity in grains includes 0.33 W/(m K) of tunnelling, which was calculated again with the walls' scattering added to the modes' widths. The values by axis within one grain include tunnelling.", "Tunnelling isn't calculated again for the mean values without four-phonon scattering and with one isotope of each element, but is held at 0.33 W/(m K).", "By the fitted force constants, the lowest optical mode at Γ is 58 cm⁻¹, moving the atoms mostly perpendicular to c, with 89% of its kinetic energy on Ra; and the lowest mode of the waves that double the cell, at Z, is 37 cm⁻¹, with 71% of its kinetic energy on Ra and 25% on Ac. Under 40 cm⁻¹ the fit can be off by tens of cm⁻¹, and can hide a weak instability. A mode can be low because its atoms are heavy, so these shares needn't show which atom is held most loosely.", "A separate calculation of its harmonic spectrum, by frozen waves, found no imaginary mode at its own wavevectors."]}, "run_times": {"this_property": ["Drawing of randomly displaced supercells: 1 s on 4 vCPUs (AMD EPYC).", "r²SCAN single point, 56 runs: from 22 s (72 atoms, 2 k-points) to 6.8 min (90 atoms, 2×2×2 k-mesh) on 16 vCPUs, summing to 71 min.", "r²SCAN single point, 14 runs (54 atoms, 4 k-points): 1.8 to 5.4 min each on 4 vCPUs (Intel Xeon), summing to 43 min.", "r²SCAN DFPT permittivity and Born charges with their ground state (18 atoms, 36 k-points, 96-point k-mesh for the field's response in a reduced basis): 3.4 min on 16 vCPUs (Intel Xeon).", "phono3py and FourPhonon, phonon Boltzmann transport with three-phonon scattering and randomly sampled four-phonon processes, after a fit of force constants to given forces (18 atoms, 441 three-phonon q-points): 3.1 min on 16 vCPUs (Intel Xeon).", "Together these used 24 vCPU-hours."]}}